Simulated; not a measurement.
{"material": "amorphous Si₄₉Al₄₅Ti₆ oxynitride with 36% N", "family": "silicate, aluminate and oxynitride glasses", "design": {"Al": 45, "Mg": 0, "Sr": 0, "La": 0, "Y": 0, "Sc": 0, "Ta": 0, "Ti": 6, "nitrogen": 36}, "nominal_atomic_percent": {"Si": 19.57, "Al": 17.97, "Ti": 2.4, "O": 38.44, "N": 21.62}, "method": "One small cell of this glass, which a learned potential quenched from the melt. r²SCAN in the DFT code relaxed the atoms without spin, in a cell whose volume the potential had set, and HSE06 was run on the result. A gap lies between a cell's highest filled and lowest empty levels at Γ, so tail and defect states count. The formation energy is from the elements' crystals and O₂ and N₂ molecules, with no correction. The quench is many orders of magnitude faster than any real melt's, and the glass has no hydrogen or pores, so a deposited film may be denser or lighter. This composition may crystallise, unmix or lose nitrogen when it is really melted.", "check_against_measurements": "None of these values has been checked against measurements.", "atoms_in_the_cell": {"Al": 13, "N": 17, "O": 30, "Si": 16, "Ti": 2}, "shows_crystalline_order": false, "formation_energy_ev_per_atom": -2.272, "r2scan_gap_ev": 2.367, "hse06_gap_ev": 3.533, "relaxation": {"converged": true, "steps": 5, "energy_change_ev": -0.096, "largest_force_left_ev_per_angstrom": 0.037}, "structure_from_the_learned_potential": {"cubic_cell_side_angstrom": 9.82, "positions_angstrom": {"Al": [[6.385, 4.715, 5.084], [8.43, 7.472, 5.393], [6.405, 1.823, 6.303], [9.444, 4.804, 0.198], [9.029, 0.098, 6.424], [2.648, 7.786, 2.831], [7.926, 7.281, 8.638], [3.601, 4.506, 6.032], [4.776, 1.39, 9.144], [0.803, 1.987, 0.301], [8.566, 2.966, 2.987], [7.839, 2.468, 0.039], [4.086, 7.627, 5.27]], "N": [[4.734, 5.916, 5.94], [9.673, 6.657, 4.277], [5.872, 1.174, 4.659], [8.661, 5.911, 1.598], [1.772, 9.224, 3.726], [6.218, 1.815, 0.436], [8.049, 1.469, 7.056], [2.925, 1.824, 4.779], [3.919, 2.832, 0.04], [5.997, 4.667, 1.084], [6.321, 6.314, 8.511], [6.64, 9.14, 2.5], [2.454, 8.974, 1.257], [5.57, 8.326, 6.624], [9.012, 8.127, 7.123], [3.214, 9.141, 6.06], [7.291, 4.128, 3.559]], "O": [[1.743, 0.929, 9.089], [5.146, 7.249, 0.994], [2.047, 4.594, 5.074], [2.616, 6.891, 4.485], [6.496, 6.533, 3.108], [5.105, 1.198, 7.369], [0.785, 0.794, 5.839], [9.494, 6.293, 8.845], [3.973, 9.529, 8.804], [7.652, 8.545, 9.766], [1.667, 8.121, 8.561], [8.979, 1.124, 0.077], [1.313, 3.82, 9.711], [9.578, 8.663, 2.052], [2.958, 3.852, 7.505], [1.466, 6.604, 2.152], [4.627, 2.66, 2.646], [0.992, 1.417, 1.927], [8.88, 3.328, 1.242], [8.031, 9.234, 4.94], [0.228, 3.036, 3.853], [8.115, 1.248, 2.977], [7.221, 6.268, 5.899], [0.027, 3.55, 6.547], [4.394, 7.971, 3.434], [8.422, 3.714, 8.705], [1.22, 6.378, 6.648], [7.003, 3.603, 6.412], [3.754, 5.434, 9.461], [4.824, 3.554, 5.102]], "Si": [[4.453, 9.449, 7.133], [9.74, 6.888, 2.523], [4.519, 2.178, 4.198], [7.188, 5.252, 2.309], [5.887, 6.698, 6.905], [2.958, 4.005, 9.12], [2.379, 9.301, 9.447], [8.436, 3.115, 7.15], [1.313, 6.117, 5.031], [2.218, 0.268, 5.076], [0.547, 7.281, 7.784], [5.294, 5.907, 0.04], [1.245, 9.691, 2.231], [5.679, 7.774, 2.441], [7.07, 0.293, 3.829], [5.209, 3.071, 1.168]], "Ti": [[1.193, 2.818, 5.247], [8.049, 9.655, 1.219]]}}, "structure_relaxed_by_dft": {"cubic_cell_side_angstrom": 9.82, "positions_angstrom": {"Al": [[6.369, 4.713, 5.091], [8.432, 7.47, 5.39], [6.393, 1.814, 6.294], [9.467, 4.797, 0.198], [9.029, 0.111, 6.417], [2.648, 7.789, 2.822], [7.94, 7.273, 8.644], [3.594, 4.503, 6.025], [4.806, 1.387, 9.162], [0.793, 1.984, 0.31], [8.565, 2.955, 2.999], [7.855, 2.46, 0.046], [4.077, 7.626, 5.272]], "N": [[4.744, 5.906, 5.934], [9.679, 6.678, 4.263], [5.855, 1.175, 4.653], [8.657, 5.917, 1.584], [1.753, 9.214, 3.733], [6.24, 1.807, 0.456], [8.026, 1.46, 7.051], [2.908, 1.818, 4.755], [3.937, 2.839, 0.033], [5.994, 4.668, 1.097], [6.332, 6.309, 8.513], [6.644, 9.138, 2.494], [2.448, 8.969, 1.262], [5.551, 8.322, 6.625], [9.022, 8.135, 7.13], [3.195, 9.138, 6.068], [7.312, 4.146, 3.575]], "O": [[1.727, 0.926, 9.092], [5.157, 7.246, 0.99], [2.034, 4.594, 5.07], [2.621, 6.883, 4.471], [6.5, 6.537, 3.119], [5.095, 1.205, 7.376], [0.772, 0.825, 5.831], [9.517, 6.293, 8.835], [3.974, 9.528, 8.814], [7.669, 8.521, 9.802], [1.681, 8.129, 8.559], [8.986, 1.122, 0.069], [1.327, 3.82, 9.701], [9.58, 8.654, 2.039], [2.967, 3.855, 7.508], [1.469, 6.592, 2.14], [4.649, 2.643, 2.641], [0.982, 1.415, 1.927], [8.89, 3.336, 1.253], [8.019, 9.228, 4.934], [0.228, 3.035, 3.876], [8.107, 1.248, 2.988], [7.223, 6.278, 5.907], [9.813, 3.538, 6.529], [4.398, 7.983, 3.422], [8.411, 3.71, 8.707], [1.244, 6.389, 6.635], [6.966, 3.602, 6.436], [3.761, 5.447, 9.447], [4.814, 3.542, 5.099]], "Si": [[4.442, 9.454, 7.134], [9.753, 6.891, 2.501], [4.493, 2.178, 4.189], [7.19, 5.257, 2.315], [5.884, 6.704, 6.909], [2.974, 4.009, 9.115], [2.379, 9.311, 9.456], [8.415, 3.108, 7.148], [1.31, 6.124, 5.02], [2.205, 0.269, 5.077], [0.566, 7.285, 7.781], [5.303, 5.897, 0.038], [1.26, 9.708, 2.239], [5.682, 7.768, 2.436], [7.053, 0.298, 3.823], [5.221, 3.064, 1.173]], "Ti": [[1.183, 2.831, 5.256], [8.057, 9.65, 1.227]]}}, "run_times": ["a learned potential's quench at 7 K/ps in LAMMPS, 4 melts to a run, 4 runs (398 to 401 atoms): 5,372 to 5,714 s each on 4 vCPUs (AMD EPYC).", "a learned potential's quench of 6 small cells in LAMMPS (80 atoms): 201 s on 4 vCPUs (AMD EPYC).", "r²SCAN relaxation, 6 runs (78 to 80 atoms): 27 to 66 s each on 16 vCPUs (Intel Xeon).", "r²SCAN single point, 6 runs (78 to 80 atoms): 7 to 15 s each on 16 vCPUs (AMD EPYC, Intel Xeon).", "HSE06 single point, 6 runs (78 to 80 atoms): 14 to 33 s each on 16 vCPUs (Intel Xeon)."]}